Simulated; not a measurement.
{"subject": "Diffusion of S in place of Al, with one Al vacancy, along the (112)[1-10] symmetric tilt boundary of CuAl2 (θ phase)", "series": ["Vacancies, alone or with a guest, diffusing along the (112)[1-10] symmetric tilt boundary of CuAl2 (θ phase), in which the moving element changes", "Diffusion of S in place of Al, with one Al vacancy, along grain boundaries of CuAl2 (θ phase), in which the boundary changes"], "method": "Plane-wave PAW r²SCAN, at a cutoff of 450 eV, with no spin–orbit coupling, zero-point energy, tunnelling or entropy. The periodic cell has 138 sites and one defect, 9.8 Å from its images. Its size is fixed, as are the atoms at its second boundary, 12.1 Å away. The perfect crystal's cell has 96 sites, and meshes that are about as dense. A learned potential proposed the defect's forms and the hops between them, some of several atoms at once, within about 4.5 Å of the boundary. An optimiser of ours then relaxed on r²SCAN's forces the forms that might be lowest, and the forms and saddles of the lowest routes, aiming at 0.03 eV/Å, on 6 k-points and with a Gaussian smearing of 0.25 eV. Those runs had no spin. It passed by those of the host's hops that the potential, corrected by the case's DFT results, put about 0.3 eV or more under their route's top. Hops in which atoms pass from site to site in a ring round the cell, or that take an antisite about half its width from the rest of the defect, were left out. Each relaxed hop was traced from end to end, in steps that move no atom by more than about 1 Å, so a short one may have no points but its ends and its top. No frequencies were calculated. Each energy is a single point on 31 k-points, with a search for lower electronic states, extrapolated from a smearing of 0.15 eV. There the program solves a few k-points and interpolates to the rest, and the search's trials take a coarser mesh. The other methods are such single points on r²SCAN's deciding structures, on 31 k-points, scaled to their own volume of CuAl2: PBEsol (360 eV, lengths × 1.0011) and RPBE (360 eV, lengths × 1.0199). Lengths, charges and moments are r²SCAN's. A route is a chain of hops that carries S on without end, at least partly along the named direction, and its migration barrier is its highest point over that defect's lowest form. A guest and its vacancy or extra atom travel together, within about half the cell's width, so routes on which they part are left out. Of the host's atoms only Al was sent from site to site, so forms and routes with antisites weren't sought, though any that turned up count. They could raise or lower the barrier. Each migration barrier counts from the lowest state in its own cell, so where the boundary binds the mover it can have a higher one than the crystal and still carry more.", "known_errors": "In random cases without a gap, a second search, twice as hard and on another potential, changed the easiest direction's value by 0.03 eV on average (2% of the mean value), and by over 0.1 eV in 4 of 32, and the other direction's by 0.02 eV on average (1% of the mean value), and by over 0.1 eV in 3 of 32. In tests, mostly of metals' grain boundaries, a new search in a cell of about twice the area changed the easiest direction's value by 0.15 eV on average (8% of the mean value), and by over 0.1 eV in 7 of 12, and the other direction's by 0.13 eV on average (6% of the mean value), and by over 0.1 eV in 3 of 11. One ordered boundary or interface at 0 K isn't a real one, which is more disordered and has many routes. ", "lab_check": "Too few measurements could be compared to pass or fail our migration barriers in conducting compounds. The mean error of r²SCAN was 1.56 eV for 3 loosely measured activation energies of guests in films of TiN (205% of their size, with all of ours too high). Such measurements disagree widely, and a film may have open gaps between its grains.", "clean_boundary": {"method": "r²SCAN", "crystal": "θ phase", "disorientation_deg": 59.03, "energy_J_m2": 0.232, "excess_volume_A": 0.06, "roomiest_hole_radius_A": 2.33, "roomiest_hole_radius_in_the_bulk_A": 1.85, "repeat_in_coincidence_cells": 2, "found_by": "A search of 14,672 trials on interatomic potentials, ranked by the learned PET-MAD, varied the grains' slide, the boundary's number of atoms and its repeat, at the crystal's composition. r²SCAN relaxed the lowest candidates, and this is the lowest of those that ended soundly, or the simplest that ties with it."}, "doubts": ["At the boundary a lone Al vacancy's lowest form has antisites in r²SCAN. Those weren't sought systematically beside the guest, so the pair may be only metastable, and its values don't compare with that vacancy's.", "Some of these results are doubtful; see the notes after them."], "in_the_perfect_crystal": [{"defect": "S in place of Al, with one Al vacancy", "searched": {"PET-MAD": {"starts": 122, "forms": 43, "paths": 248}, "r²SCAN": {"forms": 5, "paths": 3, "further_tops_looked_at": 3}}, "forms": [{"form": "A", "S": {"neighbours_A": {"Al": [2.36, 2.37, 2.41], "Cu": [2.44, 2.45]}, "next_atom_beyond_those_A": 3.29, "Voronoi_volume_A3": 17.3, "from_the_nearest_Al_site_A": 1.11, "Bader_charge_e": -1.53}, "emptiest_Al_site_before_it_was_emptied": {"neighbours_A": {"Cu": [2.56, 2.56, 2.56, 2.56], "Al": [2.7, 2.85, 2.85, 3.07, 3.07, 3.07, 3.07, 3.19, 3.19, 3.19, 3.19]}, "next_atom_beyond_those_A": 4.24, "Voronoi_volume_A3": 15.6}, "nearest_atom_to_that_site_now_A": 2.43, "S_to_that_A": 2.43, "over_the_lowest_form_eV": {"r²SCAN": 0.0}}, {"form": "B", "S": {"neighbours_A": {"Al": [2.31, 2.38, 2.68], "Cu": [2.33, 2.57]}, "next_atom_beyond_those_A": 3.09, "Voronoi_volume_A3": 18.2, "from_the_nearest_Al_site_A": 1.2, "Bader_charge_e": -1.41}, "emptiest_Al_site_before_it_was_emptied": {"neighbours_A": {"Cu": [2.56, 2.56, 2.56, 2.56], "Al": [2.7, 2.85, 2.85, 3.07, 3.07, 3.07, 3.07, 3.19, 3.19, 3.19, 3.19]}, "next_atom_beyond_those_A": 4.24, "Voronoi_volume_A3": 15.6}, "nearest_atom_to_that_site_now_A": 1.96, "S_to_that_A": 1.96, "over_the_lowest_form_eV": {"r²SCAN": 0.01}}, {"form": "C", "S": {"neighbours_A": {"Al": [2.28, 2.38, 2.43], "Cu": [2.39]}, "next_atom_beyond_those_A": 2.82, "Voronoi_volume_A3": 17.0, "from_the_nearest_Al_site_A": 1.17, "Bader_charge_e": -1.6}, "emptiest_Al_site_before_it_was_emptied": {"neighbours_A": {"Cu": [2.56, 2.56, 2.56, 2.56], "Al": [2.7, 2.85, 2.85, 3.07, 3.07, 3.07, 3.07, 3.19, 3.19, 3.19, 3.19]}, "next_atom_beyond_those_A": 4.24, "Voronoi_volume_A3": 15.6}, "nearest_atom_to_that_site_now_A": 2.58, "S_to_that_A": 2.87, "over_the_lowest_form_eV": {"r²SCAN": 0.35}}], "main_hops": [{"hop": 1, "between_forms": ["B", "C"], "atoms_that_move_A": [["Al", 2.85], ["S", 0.85]], "S_at_the_top": {"neighbours_A": {"Al": [2.35, 2.36, 2.42, 2.74], "Cu": [2.47, 2.72]}, "next_atom_beyond_those_A": 3.26, "Voronoi_volume_A3": 17.1, "Bader_charge_e": -1.6}, "top_over_its_two_ends_eV": {"r²SCAN": [0.89, 0.55]}, "top_over_the_lowest_form_eV": {"r²SCAN": 0.9}}], "lowest_route_in_any_direction": {"hops_in_a_repeat": 14, "repeat_A": 4.8, "highest_hop": 1, "migration_barrier_eV": {"r²SCAN": 0.9, "PBEsol": 0.86, "RPBE": 0.8}}}], "at_the_boundary": [{"defect": "S in place of Al, with one Al vacancy", "searched": {"PET-MAD": {"starts": 732, "forms": 502, "paths": 669}, "r²SCAN": {"forms": 36, "paths": 21, "further_tops_looked_at": 25}}, "forms": [{"form": "A", "S": {"height_A": 0.31, "neighbours_A": {"Al": [2.29, 2.3, 2.34, 2.42]}, "next_atom_beyond_those_A": 3.17, "Voronoi_volume_A3": 16.9, "from_the_nearest_Al_site_A": 1.37}, "antisites": ["Cu on Al, 2.5 Å from the empty site"], "atoms_between_sites": ["Al", "Al", "Al", "Al", "Al", "Cu", "S"], "element_of_the_empty_site": "Cu", "emptiest_Al_site_before_it_was_emptied": {"height_A": 0.22, "neighbours_A": {"Cu": [2.43, 2.46, 2.49], "Al": [2.66, 2.68, 2.82, 2.92, 2.94, 2.96, 2.99, 3.01, 3.06]}, "next_atom_beyond_those_A": 3.76, "Voronoi_volume_A3": 14.9}, "nearest_atom_to_that_site_now_A": 0.42, "S_to_that_A": 3.26, "host_atoms_well_off_their_sites": 5, "over_the_lowest_form_eV": {"r²SCAN": 0.0}}, {"form": "B", "S": {"height_A": 1.98, "neighbours_A": {"Cu": [2.28, 2.57], "Al": [2.41, 2.41]}, "next_atom_beyond_those_A": 2.92, "Voronoi_volume_A3": 16.8, "from_the_nearest_Al_site_A": 0.36}, "emptiest_Al_site_before_it_was_emptied": {"height_A": 0.68, "neighbours_A": {"Cu": [2.44, 2.46, 2.56, 2.62, 2.66], "Al": [2.67, 2.74, 2.75, 2.76, 2.82, 3.07]}, "next_atom_beyond_those_A": 3.5, "Voronoi_volume_A3": 14.5}, "nearest_atom_to_that_site_now_A": 1.62, "S_to_that_A": 2.35, "host_atoms_well_off_their_sites": 1, "over_the_lowest_form_eV": {"r²SCAN": 0.63}}, {"form": "C", "S": {"height_A": 1.29, "neighbours_A": {"Al": [2.29, 2.36, 2.63], "Cu": [2.37, 2.38]}, "next_atom_beyond_those_A": 3.14, "Voronoi_volume_A3": 17.2, "from_the_nearest_Al_site_A": 1.05}, "emptiest_Al_site_before_it_was_emptied": {"height_A": 0.24, "neighbours_A": {"Cu": [2.45, 2.46, 2.65, 2.66, 2.87], "Al": [2.61, 2.61, 2.72, 2.9, 3.06, 3.06]}, "next_atom_beyond_those_A": 3.51, "Voronoi_volume_A3": 15.3}, "nearest_atom_to_that_site_now_A": 2.14, "S_to_that_A": 2.17, "host_atoms_well_off_their_sites": 2, "over_the_lowest_form_eV": {"r²SCAN": 1.06}}], "main_hops": [{"hop": 1, "between_forms": ["one that isn't listed", "one that isn't listed"], "atoms_that_move_A": [["Al", 3.31], ["S", 1.11], ["Al", 0.8]], "S_at_the_top": {"height_A": 2.5, "neighbours_A": {"Al": [2.31, 2.38, 2.43, 2.49], "Cu": [2.48, 2.6]}, "next_atom_beyond_those_A": 3.1, "Voronoi_volume_A3": 14.6}, "top_over_the_lowest_form_eV": {"r²SCAN": 1.35}}, {"hop": 2, "between_forms": ["one that isn't listed", "one that isn't listed"], "atoms_that_move_A": [["Al", 1.86], ["S", 1.55], ["Cu", 1.06]], "S_at_the_top": {"height_A": 0.31, "neighbours_A": {"Al": [2.22, 2.3, 2.41]}, "next_atom_beyond_those_A": 2.82, "Voronoi_volume_A3": 16.9}, "top_over_the_lowest_form_eV": {"r²SCAN": 1.37}}, {"hop": 3, "between_forms": ["C", "B"], "atoms_that_move_A": [["Al", 2.2], ["S", 1.12]], "S_at_the_top": {"height_A": 2.13, "neighbours_A": {"Al": [2.25, 2.41], "Cu": [2.35, 2.42]}, "next_atom_beyond_those_A": 2.89, "Voronoi_volume_A3": 15.8}, "top_over_its_two_ends_eV": {"r²SCAN": [0.41, 0.84]}, "top_over_the_lowest_form_eV": {"r²SCAN": 1.47}}], "lowest_route_along_[1-10]": {"hops_in_a_repeat": 27, "repeat_A": {"[1-10]": 8.49, "[11-1]": 4.88}, "highest_hop": 3, "migration_barrier_eV": {"r²SCAN": 1.47, "PBEsol": 1.25, "RPBE": 1.24}}, "lowest_route_along_[11-1]": {"hops_in_a_repeat": 27, "repeat_A": {"[1-10]": 8.49, "[11-1]": 4.88}, "highest_hop": 3, "migration_barrier_eV": {"r²SCAN": 1.47, "PBEsol": 1.25, "RPBE": 1.24}}}], "result": {"in the perfect crystal": {"migration_barrier_eV": {"r²SCAN": 0.9, "PBEsol": 0.86, "RPBE": 0.8}}, "along [1-10]": {"migration_barrier_eV": {"r²SCAN": 1.47, "PBEsol": 1.25, "RPBE": 1.24}}, "along [11-1]": {"migration_barrier_eV": {"r²SCAN": 1.47, "PBEsol": 1.25, "RPBE": 1.24}}, "segregation_energy_eV_negative_if_bound": {"r²SCAN": -0.98, "PBEsol": -1.1, "RPBE": -0.99}, "easiest_top_over_the_lowest_state_in_the_perfect_crystal_eV": {"r²SCAN": 0.49, "PBEsol": 0.15, "RPBE": 0.25}, "easiest_direction_less_the_perfect_crystal_eV": {"r²SCAN": 0.57, "PBEsol": 0.39, "RPBE": 0.44}, "agreement": "The methods agree on the sign. In r²SCAN, PBEsol and RPBE the migration barrier is higher along the boundary. They span 0.18 eV, or 32% of the largest.", "with_the_segregation_energy_counted": {"about": "That difference plus the segregation energy is the change in the activation energy of the flux that this defect carries, while it's dilute and in equilibrium with the perfect crystal. A strongly bound one soon fills its sites, and then gains less. Another defect may carry more.", "easiest_direction_less_the_perfect_crystal_eV": {"r²SCAN": -0.41, "PBEsol": -0.71, "RPBE": -0.55}, "agreement": "The methods agree on the sign. In r²SCAN, PBEsol and RPBE that flux has a lower activation energy along the boundary. They span 0.30 eV, or 42% of the largest."}, "log10_rates": {"about": "The common logarithm of (kT/h) exp(−E/kT), per second, with that migration barrier as E. The prefactor is assumed, and entropies and correlation are left out, so it may be off by a few powers of ten. It's for a defect that is already there.", "at_100_C": {"easiest direction": {"r²SCAN": -7.0, "PBEsol": -4.0, "RPBE": -3.9, "spread": 3.1}, "perfect crystal": {"r²SCAN": 0.7, "PBEsol": 1.3, "RPBE": 2.1, "spread": 1.4}}, "at_400_C": {"easiest direction": {"r²SCAN": 2.1, "PBEsol": 3.8, "RPBE": 3.9, "spread": 1.8}, "perfect crystal": {"r²SCAN": 6.4, "PBEsol": 6.7, "RPBE": 7.2, "spread": 0.8}}}}, "structures": {"of": "S in place of Al, with one Al vacancy, at the boundary, relaxed in r²SCAN", "cell_A": [[8.4873, 4.8752, 0.0], [0.0, 9.7504, 0.0], [0.0, 0.0, 24.1337]], "boundary_at_z_A": 12.07, "symbols": "Cu Cu Cu Cu Cu Cu Cu Cu Cu Cu Cu Al Al Al Al Al Al Al Al Al Al Al Al Al Al Al Cu Cu Cu Cu Cu Cu Cu Cu Cu Cu Cu Cu Cu Cu Cu Cu Cu Cu Cu Cu Cu Cu Cu Cu Cu Cu Cu Cu Cu Cu Cu Cu Cu Cu Cu Al Al Al Al Al Al Al Al Al Al Al Al Al Al Al Al Al Al Al Al Al Al Al Al Al Al Al Al Al Al Al Al Al Al Al Al Al Al Al Al Al Al Al Al Al Al Al Al Al Al Al Al Al Al Al Al Al Al Al Al Al Al Al Al Al Al Al Al Al Al Al Al Al Al Al S", "lowest_form_A": [[2.21, 10.49, 0.03], [5.4, 8.66, 0.21], [7.33, 7.24, 1.54], [7.44, 12.09, 1.56], [3.24, 7.19, 1.64], [3.24, 2.31, 1.65], [5.28, 12.27, 22.18], [5.28, 7.36, 22.19], [1.08, 7.25, 22.24], [1.07, 2.35, 22.29], [2.49, 5.52, 24.07], [5.26, 6.21, 0.24], [5.37, 11.35, 0.3], [1.02, 3.48, 0.87], [1.04, 8.43, 1.06], [6.68, 4.68, 1.79], [3.84, 9.62, 1.83], [6.82, 9.65, 1.85], [3.94, 4.65, 1.85], [4.6, 9.84, 22.17], [7.44, 8.48, 22.81], [7.35, 13.24, 23.09], [3.24, 3.05, 23.46], [3.14, 7.98, 23.46], [8.26, 5.86, 23.91], [8.46, 10.73, 23.94], [7.43, 6.04, 3.76], [7.47, 10.93, 3.81], [3.21, 6.02, 3.8], [3.2, 10.9, 3.84], [7.45, 4.84, 5.88], [7.43, 9.73, 5.88], [3.18, 9.72, 5.92], [3.2, 4.84, 5.87], [7.42, 13.4, 8.01], [7.41, 8.55, 7.99], [3.17, 8.53, 7.99], [3.21, 3.68, 7.96], [3.12, 2.6, 10.14], [3.17, 7.28, 10.05], [7.49, 7.42, 10.18], [7.4, 12.15, 10.18], [7.01, 8.73, 12.33], [8.3, 3.97, 11.86], [3.26, 6.46, 12.45], [0.98, 7.26, 13.56], [1.06, 2.55, 13.81], [5.44, 7.26, 13.72], [5.31, 12.27, 13.77], [1.09, 8.58, 15.73], [1.09, 3.74, 15.91], [5.26, 8.59, 15.84], [5.34, 3.74, 15.88], [1.05, 9.77, 17.9], [1.05, 4.93, 17.95], [5.3, 4.92, 17.96], [5.28, 9.79, 17.98], [1.03, 1.22, 20.01], [1.03, 6.12, 20.01], [5.28, 6.14, 20.05], [5.27, 11.0, 20.07], [1.11, 5.88, 2.39], [1.07, 1.11, 2.41], [5.33, 12.13, 3.08], [5.31, 7.3, 3.09], [8.23, 13.33, 3.79], [8.23, 8.43, 3.8], [2.4, 3.54, 3.81], [2.41, 8.42, 3.82], [5.33, 4.74, 4.47], [5.32, 9.62, 4.48], [1.06, 1.22, 5.22], [1.08, 6.12, 5.22], [6.67, 7.28, 5.89], [6.67, 12.16, 5.89], [3.96, 7.28, 5.88], [3.97, 2.41, 5.88], [1.05, 8.46, 6.58], [1.06, 3.58, 6.47], [5.33, 4.91, 7.3], [5.31, 9.83, 7.32], [8.15, 11.0, 8.01], [8.21, 6.13, 7.96], [2.43, 11.02, 7.99], [2.4, 6.13, 7.91], [5.31, 7.28, 8.58], [5.28, 12.13, 8.72], [1.03, 8.47, 9.41], [1.08, 4.02, 9.16], [6.57, 9.81, 10.09], [6.77, 5.01, 10.04], [3.88, 9.81, 10.03], [3.98, 5.0, 10.03], [1.14, 6.31, 11.11], [1.03, 1.14, 10.45], [5.42, 12.94, 11.43], [5.25, 7.39, 11.29], [0.89, 3.62, 11.64], [3.15, 2.35, 12.57], [7.32, 11.2, 12.64], [7.54, 6.24, 12.68], [1.32, 9.81, 13.58], [4.67, 4.92, 13.76], [1.9, 4.96, 13.87], [5.18, 9.79, 13.65], [7.47, 8.56, 14.68], [7.41, 13.5, 14.38], [3.21, 2.5, 15.31], [3.19, 7.33, 14.97], [0.3, 1.29, 15.87], [0.28, 6.18, 15.8], [6.06, 11.05, 15.92], [6.1, 6.17, 15.88], [3.17, 9.83, 16.51], [3.2, 5.08, 16.52], [7.45, 13.4, 17.24], [7.39, 8.54, 17.38], [1.8, 7.35, 17.89], [1.82, 2.46, 17.96], [4.52, 7.36, 17.95], [4.53, 12.24, 17.96], [7.42, 6.16, 18.58], [7.4, 11.06, 18.59], [3.15, 9.71, 19.34], [3.16, 4.86, 19.36], [0.23, 3.6, 20.0], [0.24, 8.49, 19.97], [6.06, 3.67, 20.05], [6.04, 8.56, 20.07], [3.15, 7.38, 20.69], [3.14, 2.5, 20.69], [7.4, 5.94, 21.37], [7.41, 10.93, 21.39], [1.73, 4.75, 21.91], [1.76, 9.65, 21.92], [4.56, 4.92, 22.07], [3.28, 9.77, 12.38]], "top_of_the_easiest_route_A": [[2.21, 10.49, 0.03], [5.4, 8.66, 0.21], [7.33, 7.24, 1.54], [7.44, 12.09, 1.56], [3.24, 7.19, 1.64], [3.24, 2.31, 1.65], [5.28, 12.27, 22.18], [5.28, 7.36, 22.19], [1.08, 7.25, 22.24], [1.07, 2.35, 22.29], [2.49, 5.52, 24.07], [5.26, 6.21, 0.24], [5.37, 11.35, 0.3], [1.02, 3.48, 0.87], [1.04, 8.43, 1.06], [6.68, 4.68, 1.79], [3.84, 9.62, 1.83], [6.82, 9.65, 1.85], [3.94, 4.65, 1.85], [4.6, 9.84, 22.17], [7.44, 8.48, 22.81], [7.35, 13.24, 23.09], [3.24, 3.05, 23.46], [3.14, 7.98, 23.46], [8.26, 5.86, 23.91], [8.46, 10.73, 23.94], [7.45, 6.05, 3.75], [7.5, 10.94, 3.79], [3.23, 6.02, 3.81], [3.22, 10.91, 3.84], [7.47, 4.85, 5.84], [7.49, 9.74, 5.87], [3.23, 9.74, 5.94], [3.22, 4.84, 5.92], [7.46, 13.4, 7.96], [7.4, 8.58, 8.0], [3.22, 8.54, 8.02], [3.21, 3.65, 8.04], [3.09, 2.43, 10.17], [3.21, 7.28, 10.16], [7.37, 7.41, 10.2], [7.43, 12.2, 10.23], [6.59, 8.74, 12.26], [5.38, 3.3, 11.39], [3.16, 6.49, 12.54], [0.96, 7.28, 13.6], [1.1, 2.53, 13.82], [5.29, 7.32, 13.75], [5.28, 12.24, 13.76], [1.01, 8.52, 15.83], [1.03, 3.72, 15.92], [5.25, 8.57, 15.87], [5.26, 3.73, 15.86], [1.02, 9.76, 17.92], [1.01, 4.9, 17.97], [5.26, 4.91, 17.96], [5.24, 9.79, 17.96], [1.0, 1.22, 20.02], [1.0, 6.1, 20.03], [5.27, 6.13, 20.05], [5.25, 11.0, 20.06], [1.14, 5.88, 2.4], [1.09, 1.11, 2.41], [5.35, 12.14, 3.08], [5.32, 7.3, 3.09], [8.26, 13.34, 3.77], [8.26, 8.44, 3.79], [2.43, 3.55, 3.83], [2.44, 8.43, 3.84], [5.34, 4.75, 4.46], [5.35, 9.62, 4.45], [1.09, 1.24, 5.22], [1.12, 6.13, 5.24], [6.68, 7.32, 5.85], [6.7, 12.18, 5.87], [3.99, 7.28, 5.91], [4.0, 2.42, 5.91], [1.1, 8.47, 6.53], [1.08, 3.59, 6.54], [5.35, 4.86, 7.27], [5.39, 9.92, 7.23], [8.19, 11.01, 8.0], [8.1, 6.15, 7.91], [2.33, 11.04, 7.92], [2.46, 6.12, 7.99], [5.36, 7.19, 8.54], [5.34, 12.25, 8.78], [1.04, 8.43, 9.3], [1.07, 3.98, 9.28], [6.61, 9.85, 10.05], [6.72, 4.9, 10.0], [3.78, 4.85, 10.23], [1.11, 6.26, 11.1], [0.9, 1.26, 10.33], [2.9, 9.99, 11.66], [5.32, 6.76, 11.4], [0.12, 8.86, 11.9], [0.47, 3.73, 11.8], [3.17, 2.96, 12.51], [7.16, 11.16, 12.6], [7.53, 6.23, 13.07], [1.81, 9.86, 13.97], [4.79, 4.9, 13.62], [1.89, 4.97, 13.95], [4.71, 9.82, 13.71], [7.42, 8.77, 14.55], [7.39, 13.47, 14.43], [3.19, 2.44, 15.26], [3.14, 7.32, 15.05], [0.21, 1.29, 15.88], [0.22, 6.16, 15.87], [6.01, 11.03, 15.87], [6.03, 6.16, 15.87], [3.13, 9.8, 16.52], [3.14, 5.04, 16.55], [7.38, 13.39, 17.27], [7.36, 8.52, 17.32], [1.78, 7.33, 17.93], [1.79, 2.45, 17.96], [4.48, 7.35, 17.96], [4.5, 12.23, 17.96], [7.39, 6.16, 18.58], [7.37, 11.04, 18.59], [3.12, 9.7, 19.36], [3.14, 4.85, 19.38], [0.2, 3.6, 20.01], [0.22, 8.49, 20.0], [6.04, 3.67, 20.04], [6.02, 8.55, 20.06], [3.14, 7.37, 20.69], [3.13, 2.49, 20.69], [7.38, 5.94, 21.38], [7.39, 10.93, 21.4], [1.72, 4.74, 21.92], [1.75, 9.65, 21.93], [4.55, 4.92, 22.08], [4.24, 9.46, 9.93]]}, "notes_on_the_results": {"doubts": ["For S in place of Al, with one Al vacancy, at the boundary: its lowest form has an atom on another element's site, and might come apart. Such forms weren't sought systematically, so other cells may have one that was missed. In r²SCAN, at the relaxations' settings, it lies 0.17 eV under the lowest relaxed form with none, from which its barriers would be that much lower. The relaxed hops of its routes don't pass that form, so its barriers assume equilibrium between the forms, and leaving it may take more.", "For S in place of Al, with one Al vacancy, at the boundary: its route along [1-10] passes a form with an atom on another element's site, and such routes weren't sought systematically.", "For S in place of Al, with one Al vacancy, at the boundary: its route along [11-1] passes a form with an atom on another element's site, and such routes weren't sought systematically."]}, "run_times": ["search for forms and paths on the learned potential PET-MAD (137 atoms): 6,911 s on 16 vCPUs (AMD EPYC).", "r²SCAN relaxations of forms, paths and saddles in the DFT code, 78 runs (95 to 137 atoms): 141 to 4,120 s each on 8 vCPUs (AMD EPYC, Intel Xeon).", "search for forms and paths on the learned potential PET-MAD, 14 runs (95 to 137 atoms): 3 to 1,179 s each on 8 vCPUs (AMD EPYC, Intel Xeon).", "r²SCAN single point, with a search for lower electronic states, in the DFT code, 6 runs (137 atoms): 31 to 44 s each on one H100.", "PBEsol stresses of the perfect crystal, for its lattice, in the DFT code (6 atoms): 51 s on 16 vCPUs (AMD EPYC).", "PBEsol single point, with a search for lower electronic states, in the DFT code, 2 runs (137 atoms): 17 to 19 s each on one H100.", "RPBE stresses of the perfect crystal, for its lattice, in the DFT code (6 atoms): 49 s on 16 vCPUs (AMD EPYC).", "RPBE single point, with a search for lower electronic states, in the DFT code, 3 runs (137 to 138 atoms): 16 to 20 s each on one H100.", "r²SCAN single point, with a search for lower electronic states, in the DFT code (138 atoms): 25 s on one H200.", "PBEsol single point, with a search for lower electronic states, in the DFT code (138 atoms): 15 s on one H200.", "r²SCAN single point, with a search for lower electronic states, in the DFT code, 5 runs (95 to 96 atoms): 247 to 838 s each on 8 vCPUs (AMD EPYC, AMD EPYC 9755, Intel Xeon).", "PBEsol single point, with a search for lower electronic states, in the DFT code, 4 runs (95 to 96 atoms): 120 to 227 s each on 8 vCPUs (AMD EPYC, AMD EPYC 9755).", "RPBE single point, with a search for lower electronic states, in the DFT code, 4 runs (95 to 96 atoms): 129 to 284 s each on 8 vCPUs (AMD EPYC, Intel Xeon)."]}